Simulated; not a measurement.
{"material": "Fm-3m RbF(100) on I-42m Cu₂WS₄(001)", "family": "junctions of semiconductors and insulators", "design": {"substrate": "Cu2WS4", "film": "RbF", "fit": 1}, "method": "One abrupt interface between two stoichiometric slabs in vacuum, at 0 K, with the film strained to the substrate. Indices are on the axes of each space group's standard setting. Each crystal was relaxed beforehand in r²SCAN+rVV10 in VASP. The learned potential PET-MAD ranked its faces and endings, and with D3 chose the arrangement, and but for magnetic metals and some other magnets set the film's thinning and inner displacements and each slab's far face, which DFT holds as they are. r²SCAN+rVV10 in our DFT code (PAW, 480 eV, dipole correction) relaxed up to 6 Å on each side of the interface, and the same atoms of each slab alone, for up to three pairs of endings. The values are those of the pair with the highest work of separation less the cost of its two cuts, which is the potential's less what the bare slabs gain in DFT. Band edges are those of the unstrained bulk crystals in HSE06, plus any spin–orbit shift from r²SCAN in VASP, lined up by the atoms' potentials in each slab's middle, and followed to the interface along any field there.", "check_against_measurements": {"summary": "The valence offsets were compared with published measurements on 103 pairs, whatever face was measured, and the conduction offsets on 40, many of them derived from measured gaps. They were 0.91 and 0.93 eV off (root mean square). Half of the valence offsets were within 0.38 eV, but 19 missed by over 1 eV, and the worst by 3.9 eV. Sorted afterwards, those with a face that is said to be made neutral by a partly filled plane, or with a warning of a field, did no better than predicting no change, and those with a gap of over 6 eV were about 1.2 eV off. The work and the dipole are unchecked. About a fifth of the library was added after this comparison: most of its magnets, ordered alloys and semimetals, every crystal of over 24 atoms, and those with Pr, Nd or a noble gas.", "properties": {"valence offset": {"bar": "missed, with a mean error in a change of 0.92 eV, against a bar of 0.35 and 1.76 for predicting no change", "least_change_taken_as_resolved": "0.95 eV"}, "conduction offset": {"bar": "missed, with a mean error in a change of 0.70 eV, against a bar of 0.35 and 1.42 for predicting no change", "least_change_taken_as_resolved": "0.95 eV"}}}, "known_limit": "Our DFT code often warns that a k-mesh, which is shifted off Γ, lacks the crystal's symmetry. For 107 bulk crystals with that warning, the HSE06 gaps were within 0.1 eV of VASP's. Its effect on the slabs is untested.", "warnings": ["Nothing tests how far the two crystals would react in time, or whether this interface could be grown. Other faces, endings or oxygen contents can give very different values."], "substrate": {"formula": "Cu2WS4", "space_group": "I-42m", "lattice_lengths_A": [5.397, 5.397, 10.104], "face": "(001)", "cells_in_the_ending": 1, "outer_planes_before_relaxing": "S₂, Cu₂W at 1.3 Å, S₂ at 2.6 Å", "on_the_relaxed_bare_face": "each element's outermost atom lies at a depth of 0.0 Å for S, 1.3 Å for W and 1.3 Å for Cu", "hse06_gap_eV": 2.3, "r2scan_rvv10_gap_without_spin_orbit_coupling_eV": 1.61, "spin_orbit_coupling_included": true, "bare_ionisation_energy_eV": 6.32, "bare_electron_affinity_eV": 4.02}, "film": {"formula": "RbF", "space_group": "Fm-3m", "lattice_lengths_A": [5.588, 5.588, 5.588], "face": "(100)", "cells_in_the_ending": 1, "outer_planes_before_relaxing": "RbF, RbF at 2.8 Å", "on_the_relaxed_bare_face": "each element's outermost atom lies at a depth of 0.0 Å for Rb and 0.1 Å for F", "note": "The lattice lengths are the unstrained crystal's, and the bare levels the strained film's.", "hse06_gap_eV": 7.74, "r2scan_rvv10_gap_without_spin_orbit_coupling_eV": 6.35, "spin_orbit_coupling_included": true, "bare_ionisation_energy_eV": 7.14, "bare_electron_affinity_eV": -0.6}, "fit": "2 cells of RbF(100) on 1 of Cu₂WS₄(001), with [010] along [100], in 29.1 Å² and 56 atoms; the film is strained by −3.4% and −3.4% in the plane and +1.6% along its normal", "values": {"valence_offset_eV": -1.2, "conduction_offset_eV": 4.24, "work_of_separation_J_per_m2": 0.22, "shortest_distance_across_A": 3.58, "interface_dipole_eV": -0.38, "alignment": "straddling (type I), with the lower conduction edge in Cu₂WS₄ and the higher valence edge in Cu₂WS₄"}, "standard_errors": {}, "definitions": {"valence_offset_eV": "The film's valence edge less the substrate's.", "conduction_offset_eV": "The film's conduction edge less the substrate's.", "work_of_separation_J_per_m2": "The energy to part the interface into two relaxed slabs, with the film still strained.", "shortest_distance_across_A": "The shortest distance between an atom of the substrate and one of the film.", "interface_dipole_eV": "How far joining raises the film's levels against the substrate's, from where a common vacuum level puts them."}, "search": ["the learned potential PET-MAD, with D3's dispersion, relaxed 32 placings, and has a work of separation of 0.30 J/m² for this one", "Cu₂WS₄ ends, before relaxing and in one cell of its face, in S₂, Cu₂W at 1.3 Å, S₂ at 2.6 Å", "RbF ends, before relaxing and in one cell of its face, in RbF, RbF at 2.8 Å"], "other_endings": [], "bonding": "shortest distance across 3.58 Å (Rb–S, the film's atom first); contacts within 1.17 times their covalent radii and 0.7 Å of both atoms' shortest: Rb–S 13.7 per nm² at 3.58–3.65 Å", "structure": {"cell_A": [[5.397, 0.0, 0.0], [0.0, 5.397, 0.0], [0.0, 0.0, 51.2]], "symbols": "S S Cu Cu W S S S S Cu Cu W S S S S Cu Cu W S S S S Cu Cu W S S Rb F Rb F Rb F Rb F Rb F Rb F Rb F Rb F Rb F Rb F Rb F Rb F Rb F Rb F", "substrate_atoms": 28, "positions_from_the_learned_potential_A": [[3.99, 3.99, 6.57], [1.41, 1.41, 6.57], [0.0, 2.69, 7.87], [2.7, 0.0, 7.87], [2.7, 2.7, 7.86], [1.41, 3.98, 9.16], [3.98, 1.41, 9.16], [1.29, 1.29, 11.69], [4.11, 4.11, 11.69], [2.7, 0.0, 12.98], [0.0, 2.7, 12.98], [0.0, 0.0, 12.98], [4.11, 1.29, 14.27], [1.29, 4.11, 14.27], [3.99, 3.99, 16.74], [1.41, 1.41, 16.74], [0.0, 2.7, 18.03], [2.7, 0.0, 18.03], [2.7, 2.7, 18.03], [1.41, 3.99, 19.32], [3.99, 1.41, 19.32], [1.28, 1.28, 21.83], [4.11, 4.11, 21.83], [2.7, 5.39, 23.12], [5.4, 2.7, 23.12], [5.4, 5.39, 23.13], [4.1, 1.29, 24.41], [1.29, 4.1, 24.41], [2.65, 2.66, 44.63], [2.65, 5.35, 44.56], [2.66, 5.36, 41.77], [5.35, 5.36, 41.81], [2.65, 2.66, 38.94], [2.65, 5.35, 38.94], [2.65, 5.35, 36.1], [5.35, 5.35, 36.1], [2.65, 2.66, 33.26], [2.65, 5.35, 33.26], [2.66, 5.36, 30.4], [2.67, 2.66, 30.45], [2.67, 2.67, 27.49], [2.67, 5.37, 27.66], [5.34, 5.35, 44.63], [5.34, 2.65, 44.56], [5.35, 2.66, 41.77], [2.65, 2.66, 41.81], [5.35, 5.35, 38.94], [5.35, 2.66, 38.94], [5.35, 2.66, 36.1], [2.65, 2.66, 36.1], [5.35, 5.35, 33.26], [5.35, 2.66, 33.26], [5.36, 2.66, 30.39], [5.36, 5.36, 30.45], [5.37, 5.37, 27.52], [5.38, 2.67, 27.65]], "relaxed_positions_A": [[3.99, 3.99, 6.57], [1.41, 1.41, 6.57], [0.0, 2.69, 7.87], [2.7, 0.0, 7.87], [2.7, 2.7, 7.86], [1.41, 3.98, 9.16], [3.98, 1.41, 9.16], [1.29, 1.29, 11.69], [4.11, 4.11, 11.69], [2.7, 0.0, 12.98], [0.0, 2.7, 12.98], [0.0, 0.0, 12.98], [4.11, 1.29, 14.27], [1.29, 4.11, 14.27], [3.99, 3.99, 16.74], [1.41, 1.41, 16.74], [0.0, 2.7, 18.03], [2.7, 0.0, 18.03], [2.7, 2.7, 18.03], [1.41, 3.99, 19.32], [3.99, 1.41, 19.32], [1.29, 1.29, 21.85], [4.11, 4.11, 21.85], [2.7, 5.4, 23.14], [5.4, 2.7, 23.14], [5.4, 5.4, 23.14], [4.11, 1.29, 24.43], [1.29, 4.11, 24.43], [2.65, 2.66, 44.57], [2.65, 5.36, 44.5], [2.66, 5.36, 41.71], [5.35, 5.36, 41.75], [2.65, 2.66, 38.88], [2.65, 5.36, 38.88], [2.65, 5.36, 36.04], [5.35, 5.36, 36.04], [2.65, 2.66, 33.2], [2.65, 5.36, 33.2], [2.66, 5.36, 30.36], [2.66, 2.66, 30.32], [2.67, 2.67, 27.48], [2.67, 5.37, 27.53], [5.35, 5.36, 44.57], [5.35, 2.66, 44.5], [5.36, 2.66, 41.71], [2.65, 2.66, 41.75], [5.35, 5.36, 38.88], [5.35, 2.66, 38.88], [5.35, 2.66, 36.04], [2.65, 2.66, 36.04], [5.35, 5.36, 33.2], [5.35, 2.66, 33.2], [5.36, 2.66, 30.35], [5.36, 5.36, 30.34], [5.37, 5.37, 27.52], [5.37, 2.67, 27.52]], "largest_force_eV_per_A": 0.036}, "notes_on_the_results": {"warnings": ["In the slab of RbF, the elements' potentials have shifted from the bulk's by amounts that differ by 0.25 eV, and their mean places its edges."]}, "run_times": ["structure search with the learned potential PET-MAD and D3 (56 atoms): 89 s on 16 vCPUs (AMD EPYC).", "r²SCAN+rVV10 potentials and edges of a bulk crystal in our DFT code, 2 runs (2 to 7 atoms): 7 to 9 s each on 16 vCPUs (AMD EPYC).", "HSE06 band edges of a bulk crystal in our DFT code, 2 runs (2 to 7 atoms): 4 to 12 s each on 16 vCPUs (AMD EPYC).", "r²SCAN+rVV10 relaxation of a slab in our DFT code, 3 runs (28 to 56 atoms): 42 to 258 s each on 16 vCPUs (Intel Xeon).", "r²SCAN+rVV10 single point of a slab in our DFT code, 3 runs (28 to 56 atoms): 17 to 66 s each on 16 vCPUs (Intel Xeon)."]}